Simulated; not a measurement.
{"reaction": "Rh(EtCp)(CO) + SiH2Cl2 → Rh(SiH2Cl)(EtCp)Cl(CO)", "what": "Oxidative addition in the gas: the metal inserts into the Si–Cl bond of SiH2Cl2.", "abbreviations": {"EtCp": "ethylcyclopentadienyl, C7H9"}, "about": "One reaction of two uncharged molecules in the gas. The first is a precursor for atomic layer or chemical vapour deposition, a fragment of one or the product of its earlier exchanges, and the other a co-reactant, etchant, by-product or radical that it may meet. Such reactions run where doses overlap, and are only analogues of those on a surface. The reaction was listed by rule, so the same pair may react faster in another way, and its molecules may never have been made. Each is taken as a monomer, though some, such as BH3 and many of Al's, dimerise. Formulas show which atoms are joined, and no multiple bonds.", "method": {"program": "PySCF 2.15.1, in Gaussian basis sets with density fitting. Elements beyond Kr have scalar-relativistic core potentials, and lighter ones no relativity.", "search": "The learned potential OrbMol-v2 searched each molecule's shapes, conformers and spins. It sought the path from random guesses with the bonds half made, and by drawing the free molecules together, and followed each saddle down on both sides. Isomers of one complex are taken to interconvert freely.", "structures": "The lowest few forms of each molecule and the lowest path's saddles were relaxed in ωB97X-D3(BJ), in def2-TZVP with def2-SVP on C and H. So were that path's intermediates, and the reactants' complex and the deepest one where the potential binds them by over 34 kJ/mol, in one whole spin. That functional also gave the harmonic vibrations (by finite differences), the dipoles, the Mayer bond orders and the Hirshfeld charges, whose free atoms are spherical, spin-restricted Hartree–Fock ones.", "energies": "Single points on those structures in def2-TZVPD, with no counterpoise correction. ωB97M-V is the main method, and each molecule has the spin that is lowest in it. Open shells are unrestricted, and so is a singlet saddle, pair's complex or molecule with a partly filled d shell, where ωB97X-D3(BJ) finds that lower. Those states were tested for stability only in that functional, from which the others start. The d⁰ molecules of Cr, Ru and Os were tested too, unless a doubt says otherwise, but are taken as open shells only where all four functionals prefer that by 8 kJ/mol or more, since exact exchange favours it. Other singlet molecules are restricted and untested. r²SCAN has no exact exchange, and usually puts barriers too low. Spin–orbit coupling is left out, but for the levels of free O, OH and halogen atoms, which are from separate first-order PBE0 runs in our DFT code.", "thermal_terms": "Ideal gases at 1 bar, of rigid rotors with unscaled harmonic vibrations, each in one conformer. The entropy of modes under about 100 cm⁻¹ is damped by Grimme's formula. All the methods share these terms.", "rates": "Transition-state theory from the free reactants over each saddle, with Eckart's tunnelling. That is in series with their meeting, as hard spheres 5 Å across, and with the products' parting, by detailed balance with such a meeting (or for a single product, with its falling apart at kT/h). They're forward rates, in the limit of high pressure, with any complex in a steady state. An error of 10 kJ/mol changes one eightfold at 300 °C. The shared entropies' error can be tenfold too, and isn't in the spread."}, "known_errors": ["Against measurements on small molecules, ωB97M-V missed three of our five marks. Its reaction enthalpies are off by 7 kJ/mol on average (8%) in 27 cases with no transition metal, which passed, and by 20 (24%) in 14 with one, which missed. Its 16 rates of abstraction are off threefold on average, which passed. Its 12 other rates are off twentyfold, and their changes between like cases by 106%, which missed. The worst are its only two of transition metals: Ti(NMe2)4 with NH3 is ten million times too slow, for no known reason, and Fe(CO)4 with H2, which changes spin, 20,000 times too fast. Its 20 activation energies are off by 7 kJ/mol (42%), which missed. In that order CCSD(T), which lacks that Ti case, is off by 6%, 16%, elevenfold, eightfold and 21%. Four more cases have no calculated rate. Nearly all the rates are of silanes and germanes, and none is of Mo, W, Ru, Rh or Ir, nor of an exchange between centres, a silylation, an addition to an oxo or a transfer of O.", "In 47 random cases with a rate, most of them small, a separate search from other random starts gave one over ten times higher in 1 (2%), by 300,000 times, and over ten times lower in 2.", "DFT refines only the potential's lowest saddle for a stage, unless that fails. "], "molecules": {"Rh(EtCp)(CO)": {"spin": "singlet", "other_spins_over_it_kJ_mol": {"triplet": {"ωB97M-V": 6.3, "PW6B95-D3(BJ)": 6.6, "PBE0-D3(BJ)": 3.0, "r²SCAN-D4": 2.0}}, "charges_e": ["Rh +0.21"], "dipole_D": 2.0, "symmetry_number": 1}, "SiH2Cl2": {"spin": "singlet", "reacting_bonds": ["Si–Cl 2.04 Å, order 1.18"], "charges_e": ["Si +0.35"], "dipole_D": 1.23, "symmetry_number": 2}, "Rh(SiH2Cl)(EtCp)Cl(CO)": {"spin": "singlet", "reacting_bonds": ["Rh–Si 2.30 Å, order 0.82", "Rh–Cl 2.34 Å, order 0.81"], "charges_e": ["Rh +0.28"], "dipole_D": 5.02, "symmetry_number": 1}}, "the_parted_bond_in_the_product": "Si–Cl 2.77 Å, order 0.16", "reaction_enthalpy_at_298_K_kJ_mol": {"ωB97M-V": -151.6, "PW6B95-D3(BJ)": -149.8, "PBE0-D3(BJ)": -157.4, "r²SCAN-D4": -163.1, "range": "13.3 kJ/mol, 9% of their mean size", "signs": "agree"}, "of_which_zero_point_kJ_mol": 8.5, "reaction_entropy_at_298_K_J_mol_K": -187.8, "ωB97M-V_reaction_free_energy_at_1_bar_kJ_mol": {"100 °C": -80.8, "200 °C": -61.1, "300 °C": -41.5, "400 °C": -21.9}, "paths": [{"whole_spin": "singlet", "tries": 100, "path": "The lowest found. A lower one may exist.", "stages": [{"no_barrier": "On the potential the free reactants can fall together into the product with no barrier. ωB97X-D3(BJ) single points at 24 places on that approach, from +9 to -168 kJ/mol over those molecules in their lowest spins, show none over 4 kJ/mol, though one between two of them wouldn't show, and that functional and basis tend to bind more than ωB97M-V does."}], "lowest_complexes_found": [{"what": "the reactants' complex", "enthalpy_over_the_free_reactants_at_298_K_kJ_mol": {"ωB97M-V": -71.8, "PW6B95-D3(BJ)": -70.7, "PBE0-D3(BJ)": -73.8, "r²SCAN-D4": -75.9, "range": "5.2 kJ/mol, 7% of their mean size", "signs": "agree"}, "entropy_at_298_K_J_mol_K": -177.2, "parting": ["Si–Cl 2.08 Å, order 1.00"], "forming": ["Rh–Si 3.12 Å, order 0.11", "Rh–Cl 2.43 Å, order 0.39"], "charge_on_the_first_reactants_atoms_e": -0.09}]}], "rates": {"no_saddle": "The methods enter only by the reaction's free energy, so their agreement says nothing of the rate's error.", "°C": [100, 200, 300, 400], "log10_rate_constant_cm3_per_molecule_and_s": {"hard spheres": [-9.6, -9.5, -9.5, -9.4]}, "ωB97M-V_log10_chance_per_collision": [0.0, 0.0, 0.0, 0.0], "ωB97M-V_limited_at_300_°C_by": "the reactants' meeting, so this is only a ceiling, and the need to line up can make the real rate far lower"}, "doubts": ["A single product has to lose its energy in collisions, so at a reactor's low pressure the rate can be far lower, or the product may fall apart in another way."], "run_times": ["search over shapes, conformers and spins, with the learned potential OrbMol-v2, 3 runs (5 to 24 atoms): 13 to 328 s each on 4 vCPUs (AMD EPYC, Intel Xeon).", "ωB97X-D3(BJ) relaxations and vibrations, and single points in four functionals, in PySCF, 2 runs (19 to 24 atoms): 4,053 to 5,809 s each on 16 vCPUs (AMD EPYC).", "ωB97X-D3(BJ) relaxations and vibrations, and single points in four functionals, in PySCF (5 atoms): 66 s on 4 vCPUs (AMD EPYC).", "search for a reaction's path, with the learned potential OrbMol-v2 (24 atoms): 849 s on 16 vCPUs (AMD EPYC).", "ωB97X-D3(BJ) single points along a path, in PySCF (24 atoms): 2,232 s on 16 vCPUs (Intel Xeon).", "ωB97X-D3(BJ) relaxation of a complex, its vibrations, and single points in four functionals, in PySCF (24 atoms): 3,432 s on 16 vCPUs (AMD EPYC)."]}